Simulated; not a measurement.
{"material": "I4/mcm AgAuF₄(100) on P6₃mc InN(10-10)", "family": "junctions of semiconductors and insulators", "design": {"substrate": "InN", "film": "AgAuF4", "fit": 1}, "method": "One abrupt interface between two stoichiometric slabs in vacuum, at 0 K, with the film strained to the substrate. Indices are on the axes of each space group's standard setting. Each crystal was relaxed beforehand in r²SCAN+rVV10 in VASP. The learned potential PET-MAD ranked its faces and endings, and with D3 chose the arrangement, and but for magnetic metals and some other magnets set the film's thinning and inner displacements and each slab's far face, which DFT holds as they are. r²SCAN+rVV10 in our DFT code (PAW, 480 eV, dipole correction) relaxed up to 6 Å on each side of the interface, and the same atoms of each slab alone, for up to three pairs of endings. The values are those of the pair with the highest work of separation less the cost of its two cuts, which is the potential's less what the bare slabs gain in DFT. Band edges are those of the unstrained bulk crystals in HSE06, plus any spin–orbit shift from r²SCAN in VASP, lined up by the atoms' potentials in each slab's middle, and followed to the interface along any field there.", "check_against_measurements": {"summary": "The valence offsets were compared with published measurements on 103 pairs, whatever face was measured, and the conduction offsets on 40, many of them derived from measured gaps. They were 0.91 and 0.93 eV off (root mean square). Half of the valence offsets were within 0.38 eV, but 19 missed by over 1 eV, and the worst by 3.9 eV. Sorted afterwards, those with a face that is said to be made neutral by a partly filled plane, or with a warning of a field, did no better than predicting no change, and those with a gap of over 6 eV were about 1.2 eV off. The work and the dipole are unchecked. About a fifth of the library was added after this comparison: most of its magnets, ordered alloys and semimetals, every crystal of over 24 atoms, and those with Pr, Nd or a noble gas.", "properties": {"valence offset": {"bar": "missed, with a mean error in a change of 0.92 eV, against a bar of 0.35 and 1.76 for predicting no change", "least_change_taken_as_resolved": "0.95 eV"}, "conduction offset": {"bar": "missed, with a mean error in a change of 0.70 eV, against a bar of 0.35 and 1.42 for predicting no change", "least_change_taken_as_resolved": "0.95 eV"}}}, "known_limit": "Our DFT code often warns that a k-mesh, which is shifted off Γ, lacks the crystal's symmetry. For 107 bulk crystals with that warning, the HSE06 gaps were within 0.1 eV of VASP's. Its effect on the slabs is untested.", "warnings": ["Nothing tests how far the two crystals would react in time, or whether this interface could be grown. Other faces, endings or oxygen contents can give very different values."], "caution": "Some of these results are doubtful; see the notes after them.", "substrate": {"formula": "InN", "space_group": "P6_3mc", "lattice_lengths_A": [3.54, 3.54, 5.723], "face": "(10-10)", "cells_in_the_ending": 1, "outer_planes_before_relaxing": "InN, InN at 1.0 Å", "on_the_relaxed_bare_face": "each element's outermost atom lies at a depth of 0.0 Å for N and 0.3 Å for In", "hse06_gap_eV": 0.68, "r2scan_rvv10_gap_without_spin_orbit_coupling_eV": 0.04, "spin_orbit_coupling_included": true, "bare_ionisation_energy_eV": 5.9, "bare_electron_affinity_eV": 5.21}, "film": {"formula": "AgAuF4", "space_group": "I4/mcm", "lattice_lengths_A": [5.623, 5.623, 10.803], "face": "(100)", "cells_in_the_ending": 1, "outer_planes_before_relaxing": "F₄, Ag₂Au₂ at 1.0 Å, F₄ at 2.0 Å, F₄ at 2.8 Å", "on_the_relaxed_bare_face": "each element's outermost atom lies at a depth of 0.0 Å for F, 0.9 Å for Au and 1.0 Å for Ag", "note": "The lattice lengths are the unstrained crystal's, and the bare levels the strained film's.", "hse06_gap_eV": 2.3, "r2scan_rvv10_gap_without_spin_orbit_coupling_eV": 1.03, "spin_orbit_coupling_included": true, "bare_ionisation_energy_eV": 7.96, "bare_electron_affinity_eV": 5.66}, "fit": "1 cell of AgAuF₄(100) on 3 of InN(10-10), with [010] along [0001], in 60.8 Å² and 192 atoms; the film is strained by +1.8% and −1.7% in the plane and +0.5% along its normal", "values": {"valence_offset_eV": -1.03, "conduction_offset_eV": 0.59, "work_of_separation_J_per_m2": 1.88, "shortest_distance_across_A": 2.01, "interface_dipole_eV": 1.04, "alignment": "straddling (type I), with the lower conduction edge in InN and the higher valence edge in InN"}, "standard_errors": {}, "definitions": {"valence_offset_eV": "The film's valence edge less the substrate's.", "conduction_offset_eV": "The film's conduction edge less the substrate's.", "work_of_separation_J_per_m2": "The energy to part the interface into two relaxed slabs, with the film still strained.", "shortest_distance_across_A": "The shortest distance between an atom of the substrate and one of the film.", "interface_dipole_eV": "How far joining raises the film's levels against the substrate's, from where a common vacuum level puts them."}, "search": ["the learned potential PET-MAD, with D3's dispersion, relaxed 32 placings, and has a work of separation of 1.85 J/m² for this one", "InN ends, before relaxing and in one cell of its face, in InN, InN at 1.0 Å", "AgAuF₄ ends, before relaxing and in one cell of its face, in F₄, Ag₂Au₂ at 1.0 Å, F₄ at 2.0 Å, F₄ at 2.8 Å"], "other_endings": [], "bonding": "shortest distance across 2.01 Å (Au–N, the film's atom first); contacts within 1.17 times their covalent radii and 0.7 Å of both atoms' shortest: Au–N 4.9 per nm² at 2.01–2.11 Å, F–In 8.2 per nm² at 2.04–2.29 Å", "structure": {"cell_A": [[0.0, 5.723, 0.0], [-10.621, 0.0, 0.0], [0.0, 0.0, 60.48]], "symbols": "In N In N In N In N In N In N In N In N In N In N In N In N In N In N In N In N In N In N In N In N In N In N In N In N In N In N In N In N In N In N In N In N In N In N In N In N In N In N In N In N In N In N In N In N In N In N In N In N F F F F Ag Ag Au Au F F F F F F F F Ag Ag Au Au F F F F F F F F Ag Ag Au Au F F F F F F F F Ag Ag Au Au F F F F F F F F Ag Ag Au Au F F F F F F F F Ag Ag Au Au F F F F F F F F Ag Ag Au Au F F F F F F F F Ag Ag Au Au F F F F", "substrate_atoms": 96, "positions_from_the_learned_potential_A": [[-5.31, 5.55, 7.48], [-5.31, 3.54, 7.19], [-7.08, 2.88, 8.12], [-7.08, 0.72, 8.21], [-3.54, 5.71, 10.31], [-3.54, 3.56, 10.24], [-5.31, 2.89, 11.26], [-5.31, 0.71, 11.27], [-5.31, 0.01, 13.31], [-5.31, 3.57, 13.31], [-7.08, 2.87, 14.34], [-7.08, 0.7, 14.34], [-3.54, 0.01, 16.38], [-3.54, 3.57, 16.38], [-5.31, 2.87, 17.4], [-5.31, 0.7, 17.4], [-5.31, 0.01, 19.45], [-5.31, 3.57, 19.45], [-7.08, 2.87, 20.47], [-7.08, 0.7, 20.47], [-3.54, 0.01, 22.51], [-3.54, 3.57, 22.51], [-5.31, 2.87, 23.53], [-5.31, 0.7, 23.53], [-5.23, 5.72, 25.54], [-5.26, 3.56, 25.57], [-7.08, 2.86, 26.49], [-7.08, 0.72, 26.33], [-3.67, 5.71, 28.8], [-3.48, 3.57, 28.68], [-5.35, 2.92, 29.55], [-5.59, 0.81, 29.54], [-1.77, 5.55, 7.48], [-1.77, 3.54, 7.19], [-3.54, 2.88, 8.12], [-3.54, 0.72, 8.21], [-0.0, 5.71, 10.31], [-0.0, 3.56, 10.24], [-1.77, 2.89, 11.26], [-1.77, 0.71, 11.27], [-1.77, 0.01, 13.31], [-1.77, 3.57, 13.31], [-3.54, 2.87, 14.34], [-3.54, 0.7, 14.34], [-0.0, 0.01, 16.38], [-0.0, 3.57, 16.38], [-1.77, 2.87, 17.4], [-1.77, 0.7, 17.4], [-1.77, 0.01, 19.45], [-1.77, 3.57, 19.45], [-3.54, 2.87, 20.47], [-3.54, 0.7, 20.47], [-0.0, 0.01, 22.51], [-0.0, 3.57, 22.51], [-1.77, 2.87, 23.53], [-1.77, 0.7, 23.53], [-1.76, 0.03, 25.66], [-1.76, 3.58, 25.58], [-3.5, 2.87, 26.65], [-3.55, 0.7, 26.69], [-10.54, 0.05, 28.88], [-10.59, 3.64, 28.65], [-1.68, 2.93, 29.79], [-1.83, 0.75, 29.67], [-8.85, 5.55, 7.48], [-8.85, 3.54, 7.19], [-0.0, 2.88, 8.12], [-0.0, 0.72, 8.21], [-7.08, 5.71, 10.31], [-7.08, 3.56, 10.24], [-8.85, 2.89, 11.26], [-8.85, 0.71, 11.27], [-8.85, 0.01, 13.31], [-8.85, 3.57, 13.31], [-10.62, 2.87, 14.34], [-10.62, 0.7, 14.34], [-7.08, 0.01, 16.38], [-7.08, 3.57, 16.38], [-8.85, 2.87, 17.4], [-8.85, 0.7, 17.4], [-8.85, 0.01, 19.45], [-8.85, 3.57, 19.45], [-10.62, 2.87, 20.47], [-10.62, 0.7, 20.47], [-7.08, 0.01, 22.51], [-7.08, 3.57, 22.51], [-8.85, 2.87, 23.53], [-8.85, 0.7, 23.53], [-8.94, 0.01, 25.56], [-8.88, 3.58, 25.55], [-10.62, 2.9, 26.64], [-10.61, 0.72, 26.74], [-7.09, 5.67, 28.27], [-7.1, 3.57, 28.49], [-8.85, 2.88, 29.67], [-8.56, 0.73, 29.58], [-0.54, 4.81, 53.27], [-8.6, 2.42, 53.27], [-3.27, 4.83, 53.29], [-5.88, 2.44, 53.28], [-4.58, 0.76, 52.33], [-9.9, 0.76, 52.3], [-1.92, 3.78, 52.39], [-7.24, 3.47, 52.39], [-3.29, 2.7, 51.5], [-5.89, 4.56, 51.5], [-0.58, 2.7, 51.47], [-8.59, 4.54, 51.47], [-5.87, 1.72, 50.44], [-3.3, 5.54, 50.44], [-8.62, 1.71, 50.41], [-0.55, 5.54, 50.41], [-9.9, 3.62, 49.51], [-4.59, 3.63, 49.55], [-7.23, 0.73, 49.45], [-1.94, 0.79, 49.45], [-8.59, 5.46, 48.47], [-0.58, 1.79, 48.47], [-5.84, 5.5, 48.48], [-3.33, 1.76, 48.48], [-0.57, 4.64, 47.58], [-8.6, 2.61, 47.59], [-3.28, 4.53, 47.67], [-5.89, 2.72, 47.67], [-4.59, 0.77, 46.58], [-9.9, 0.77, 46.62], [-1.93, 3.62, 46.6], [-7.24, 3.62, 46.6], [-3.29, 2.61, 45.61], [-5.88, 4.64, 45.62], [-0.59, 2.72, 45.53], [-8.58, 4.53, 45.53], [-5.88, 1.78, 44.75], [-3.29, 5.47, 44.76], [-8.59, 1.67, 44.84], [-0.58, 5.58, 44.84], [-9.9, 3.63, 43.75], [-4.59, 3.63, 43.79], [-7.24, 0.76, 43.77], [-1.93, 0.76, 43.77], [-8.6, 5.47, 42.79], [-0.57, 1.78, 42.79], [-5.9, 5.58, 42.7], [-3.27, 1.67, 42.71], [-0.57, 4.64, 41.93], [-8.6, 2.61, 41.94], [-3.28, 4.53, 42.02], [-5.89, 2.72, 42.01], [-4.59, 0.77, 40.93], [-9.9, 0.77, 40.97], [-1.93, 3.62, 40.95], [-7.24, 3.62, 40.95], [-3.29, 2.61, 39.96], [-5.88, 4.64, 39.96], [-0.59, 2.72, 39.88], [-8.58, 4.53, 39.88], [-5.88, 1.78, 39.1], [-3.29, 5.47, 39.11], [-8.59, 1.67, 39.19], [-0.58, 5.58, 39.19], [-9.9, 3.63, 38.1], [-4.59, 3.63, 38.14], [-7.24, 0.76, 38.12], [-1.93, 0.76, 38.12], [-8.6, 5.47, 37.14], [-0.57, 1.78, 37.14], [-5.9, 5.58, 37.05], [-3.27, 1.67, 37.06], [-0.54, 4.57, 36.19], [-8.6, 2.51, 36.24], [-3.29, 4.63, 36.27], [-5.86, 2.68, 36.13], [-4.5, 0.71, 35.09], [-9.98, 0.74, 35.26], [-1.97, 3.62, 35.25], [-7.33, 3.65, 35.32], [-3.43, 2.74, 34.33], [-6.08, 4.81, 34.39], [-0.66, 2.55, 34.26], [-8.83, 4.58, 34.48], [-5.6, 0.8, 32.41], [-2.83, 0.02, 33.51], [-8.45, 0.6, 32.45], [-1.47, 4.36, 31.49], [-9.26, 2.66, 33.09], [-5.4, 2.96, 33.07], [-7.05, 0.63, 31.04], [-2.32, 0.38, 31.6], [-7.82, 3.46, 31.36], [-10.53, 2.37, 31.07], [-4.95, 4.12, 31.14], [-3.07, 2.17, 31.57]], "relaxed_positions_A": [[-5.31, 5.55, 7.48], [-5.31, 3.54, 7.19], [-7.08, 2.88, 8.12], [-7.08, 0.72, 8.21], [-3.54, 5.71, 10.31], [-3.54, 3.56, 10.24], [-5.31, 2.89, 11.26], [-5.31, 0.71, 11.27], [-5.31, 0.01, 13.31], [-5.31, 3.57, 13.31], [-7.08, 2.87, 14.34], [-7.08, 0.7, 14.34], [-3.54, 0.01, 16.38], [-3.54, 3.57, 16.38], [-5.31, 2.87, 17.4], [-5.31, 0.7, 17.4], [-5.31, 0.01, 19.45], [-5.31, 3.57, 19.45], [-7.08, 2.87, 20.47], [-7.08, 0.7, 20.47], [-3.54, 0.01, 22.51], [-3.54, 3.57, 22.51], [-5.31, 2.87, 23.53], [-5.31, 0.7, 23.53], [-5.24, 5.72, 25.54], [-5.25, 3.56, 25.57], [-7.07, 2.87, 26.5], [-7.08, 0.73, 26.34], [-3.66, 5.72, 28.79], [-3.45, 3.57, 28.68], [-5.33, 2.93, 29.53], [-5.57, 0.82, 29.56], [-1.77, 5.55, 7.48], [-1.77, 3.54, 7.19], [-3.54, 2.88, 8.12], [-3.54, 0.72, 8.21], [-0.0, 5.71, 10.31], [-0.0, 3.56, 10.24], [-1.77, 2.89, 11.26], [-1.77, 0.71, 11.27], [-1.77, 0.01, 13.31], [-1.77, 3.57, 13.31], [-3.54, 2.87, 14.34], [-3.54, 0.7, 14.34], [0.0, 0.01, 16.38], [0.0, 3.57, 16.38], [-1.77, 2.87, 17.4], [-1.77, 0.7, 17.4], [-1.77, 0.01, 19.45], [-1.77, 3.57, 19.45], [-3.54, 2.87, 20.47], [-3.54, 0.7, 20.47], [0.0, 0.01, 22.51], [0.0, 3.57, 22.51], [-1.77, 2.87, 23.53], [-1.77, 0.7, 23.53], [-1.75, 0.04, 25.66], [-1.75, 3.58, 25.58], [-3.49, 2.88, 26.64], [-3.55, 0.7, 26.7], [-10.52, 0.04, 28.89], [-10.58, 3.64, 28.67], [-1.67, 2.93, 29.8], [-1.83, 0.74, 29.68], [-8.85, 5.55, 7.48], [-8.85, 3.54, 7.19], [0.0, 2.88, 8.12], [-0.0, 0.72, 8.21], [-7.08, 5.71, 10.31], [-7.08, 3.56, 10.24], [-8.85, 2.89, 11.26], [-8.85, 0.71, 11.27], [-8.85, 0.01, 13.31], [-8.85, 3.57, 13.31], [-10.62, 2.87, 14.34], [-10.62, 0.7, 14.34], [-7.08, 0.01, 16.38], [-7.08, 3.57, 16.38], [-8.85, 2.87, 17.4], [-8.85, 0.7, 17.4], [-8.85, 0.01, 19.45], [-8.85, 3.57, 19.45], [-10.62, 2.87, 20.47], [-10.62, 0.7, 20.47], [-7.08, 0.01, 22.51], [-7.08, 3.57, 22.51], [-8.85, 2.87, 23.53], [-8.85, 0.7, 23.53], [-8.93, 0.02, 25.56], [-8.88, 3.58, 25.56], [-10.61, 2.91, 26.65], [-10.61, 0.73, 26.76], [-7.08, 5.68, 28.29], [-7.09, 3.58, 28.5], [-8.83, 2.88, 29.68], [-8.54, 0.75, 29.62], [-0.61, 4.76, 53.16], [-8.67, 2.37, 53.15], [-3.34, 4.79, 53.17], [-5.95, 2.39, 53.17], [-4.65, 0.72, 52.22], [-9.97, 0.71, 52.18], [-1.99, 3.73, 52.28], [-7.31, 3.43, 52.27], [-3.36, 2.65, 51.38], [-5.96, 4.51, 51.38], [-0.65, 2.65, 51.36], [-8.66, 4.5, 51.35], [-5.94, 1.67, 50.32], [-3.37, 5.49, 50.32], [-8.69, 1.66, 50.3], [-0.62, 5.49, 50.29], [-9.97, 3.58, 49.39], [-4.66, 3.58, 49.43], [-7.3, 0.69, 49.34], [-2.01, 0.75, 49.34], [-8.66, 5.41, 48.36], [-0.65, 1.74, 48.36], [-5.91, 5.45, 48.37], [-3.4, 1.71, 48.37], [-0.64, 4.59, 47.47], [-8.67, 2.57, 47.47], [-3.35, 4.48, 47.55], [-5.96, 2.67, 47.55], [-4.66, 0.72, 46.47], [-9.97, 0.72, 46.51], [-2.0, 3.58, 46.49], [-7.31, 3.57, 46.49], [-3.36, 2.56, 45.5], [-5.95, 4.59, 45.5], [-0.66, 2.67, 45.42], [-8.65, 4.48, 45.42], [-5.95, 1.73, 44.64], [-3.36, 5.43, 44.65], [-8.66, 1.62, 44.73], [-0.65, 5.53, 44.73], [-9.97, 3.58, 43.64], [-4.66, 3.58, 43.68], [-7.31, 0.72, 43.66], [-2.0, 0.71, 43.66], [-8.68, 5.42, 42.67], [-0.64, 1.73, 42.68], [-5.97, 5.53, 42.59], [-3.34, 1.62, 42.59], [-0.64, 4.59, 41.81], [-8.67, 2.57, 41.82], [-3.35, 4.48, 41.9], [-5.96, 2.67, 41.9], [-4.66, 0.72, 40.81], [-9.97, 0.72, 40.85], [-2.0, 3.58, 40.83], [-7.31, 3.57, 40.83], [-3.36, 2.56, 39.85], [-5.95, 4.59, 39.85], [-0.66, 2.67, 39.76], [-8.65, 4.48, 39.77], [-5.95, 1.73, 38.99], [-3.36, 5.43, 38.99], [-8.66, 1.62, 39.08], [-0.65, 5.53, 39.07], [-9.97, 3.58, 37.99], [-4.66, 3.58, 38.03], [-7.31, 0.72, 38.01], [-2.0, 0.71, 38.01], [-8.68, 5.42, 37.02], [-0.64, 1.73, 37.02], [-5.97, 5.53, 36.94], [-3.34, 1.62, 36.94], [-0.61, 4.56, 36.13], [-8.69, 2.44, 36.19], [-3.38, 4.6, 36.21], [-5.91, 2.62, 36.09], [-4.57, 0.67, 34.95], [-10.06, 0.69, 35.12], [-2.05, 3.6, 35.19], [-7.4, 3.59, 35.28], [-3.5, 2.7, 34.28], [-6.12, 4.73, 34.36], [-0.73, 2.53, 34.21], [-8.91, 4.51, 34.45], [-5.55, 0.74, 32.48], [-2.72, 0.03, 33.54], [-8.39, 0.58, 32.53], [-1.42, 4.35, 31.5], [-9.3, 2.6, 33.06], [-5.44, 2.94, 32.97], [-7.01, 0.6, 31.07], [-2.25, 0.39, 31.61], [-7.85, 3.48, 31.42], [-10.54, 2.33, 31.09], [-4.95, 4.14, 31.13], [-3.02, 2.19, 31.59]], "largest_force_eV_per_A": 0.046}, "notes_on_the_results": {"warnings": ["r²SCAN all but closes InN's gap, so its edges are less sure.", "The joined cell has rearranged, moving an atom of F in AgAuF₄ by 2.4 Å, and another search could end elsewhere.", "The crystals have begun to react or mix, and the values include that. These atoms have lost at least half of their shortest bonds to their own crystal, and are bonded to the other: 1 Au of AgAuF₄ (from F to N) and 3 F of AgAuF₄ (from Au to In)."]}, "run_times": ["structure search with the learned potential PET-MAD and D3 (192 atoms): 674 s on 16 vCPUs (AMD EPYC).", "r²SCAN+rVV10 potentials and edges of a bulk crystal in our DFT code, 2 runs (4 to 12 atoms): 4 to 5 s each on 16 vCPUs (AMD EPYC).", "HSE06 band edges of a bulk crystal in our DFT code, 2 runs (4 to 12 atoms): 6 to 8 s each on 16 vCPUs (AMD EPYC).", "r²SCAN+rVV10 relaxation of a slab in our DFT code, 3 runs (96 to 192 atoms): 60 to 1,107 s each on 16 vCPUs (AMD EPYC, Intel Xeon).", "r²SCAN+rVV10 single point of a slab in our DFT code, 3 runs (96 to 192 atoms): 32 to 237 s each on 16 vCPUs (AMD EPYC, Intel Xeon)."]}